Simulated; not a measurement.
{"material": "amorphous Ge₃₃As₁₄Si₈Se₄₅", "family": "chalcogenide glasses", "design": {"Ge": 33, "As": 14, "Sb": 0, "Si": 8, "Ga": 0, "chalcogens": {"Se": 100}}, "nominal_atomic_percent": {"Ge": 33, "As": 14, "Si": 8, "Se": 45.0}, "method": "One small cell of this glass, which a learned potential quenched from the melt. r²SCAN-D3 in the DFT code relaxed the atoms without spin, in a cell whose volume the potential had set, and HSE06 was run on the result. A gap lies between a cell's highest filled and lowest empty levels at Γ. The gap without tail states leaves about four orbitals per hundred atoms out of each band. The formation energy is from the elements' crystals, with no correction. The quench is many orders of magnitude faster than any real melt's, and the glass has no hydrogen or pores, so a deposited film may be denser or lighter. This composition may crystallise or unmix when it is really melted. In tests r²SCAN-D3 lowered the potential's resting cells by 20 to 75 meV/atom, so the potential's structures are approximate.", "check_against_measurements": "None of these values has been checked against measurements.", "atoms_in_the_cell": {"As": 10, "Ge": 26, "Se": 35, "Si": 6}, "shows_crystalline_order": false, "formation_energy_ev_per_atom": -0.12, "r2scan_gap_ev": 0.911, "r2scan_gap_without_tail_states_ev": 1.562, "hse06_gap_ev": 1.249, "hse06_gap_without_tail_states_ev": 1.971, "relaxation": {"converged": true, "steps": 41, "energy_change_ev": -3.73, "largest_force_left_ev_per_angstrom": 0.047}, "structure_from_the_learned_potential": {"cubic_cell_side_angstrom": 12.874, "positions_angstrom": {"As": [[5.091, 10.865, 3.433], [7.155, 6.528, 5.821], [2.229, 4.984, 11.531], [4.73, 10.749, 10.811], [10.354, 4.347, 6.136], [10.545, 1.704, 4.325], [5.837, 7.044, 3.863], [11.531, 5.579, 4.306], [11.689, 11.516, 1.813], [5.123, 2.11, 10.171]], "Ge": [[8.703, 8.751, 0.331], [0.599, 11.423, 3.678], [8.133, 5.51, 9.696], [11.681, 1.988, 10.126], [9.943, 0.181, 2.509], [8.394, 4.735, 4.758], [5.891, 0.057, 11.285], [4.254, 12.115, 5.373], [2.549, 5.014, 2.313], [12.86, 7.909, 11.13], [2.961, 1.707, 0.856], [8.5, 12.85, 11.171], [12.023, 3.398, 3.217], [10.137, 12.748, 7.75], [7.699, 11.773, 3.201], [7.901, 7.813, 2.536], [2.476, 5.327, 9.021], [1.017, 0.903, 6.806], [5.746, 4.996, 7.061], [3.282, 11.529, 12.647], [3.951, 3.259, 12.004], [7.092, 3.477, 11.099], [10.031, 5.972, 7.993], [5.462, 11.76, 7.522], [1.659, 8.007, 0.126], [3.471, 6.243, 4.36]], "Se": [[3.431, 11.469, 8.979], [4.252, 1.526, 4.752], [5.798, 4.428, 0.051], [0.867, 7.439, 8.841], [12.463, 9.278, 4.487], [1.985, 11.537, 6.019], [10.998, 8.197, 1.039], [2.439, 9.965, 1.359], [9.347, 1.768, 9.224], [11.614, 5.82, 11.281], [10.015, 8.302, 7.461], [8.13, 11.033, 0.314], [7.67, 12.785, 5.583], [11.647, 3.409, 0.836], [6.881, 2.892, 7.228], [0.47, 3.953, 8.328], [5.898, 9.374, 6.981], [5.019, 0.144, 0.79], [3.53, 4.747, 6.274], [8.627, 11.082, 9.129], [3.532, 6.944, 12.001], [11.139, 0.174, 11.881], [0.767, 6.58, 1.861], [1.698, 0.325, 12.151], [1.443, 3.154, 3.627], [2.794, 8.423, 5.128], [11.589, 9.861, 10.658], [7.23, 3.068, 3.505], [5.796, 5.993, 9.195], [8.157, 2.053, 0.052], [8.275, 7.877, 10.863], [12.533, 12.852, 8.79], [9.445, 5.86, 2.898], [8.887, 9.583, 3.998], [12.068, 0.095, 5.213]], "Si": [[4.998, 9.041, 4.902], [6.467, 1.831, 5.238], [9.747, 9.112, 9.575], [10.304, 1.592, 0.597], [10.937, 9.572, 2.877], [12.155, 5.729, 9.083]]}}, "structure_relaxed_by_dft": {"cubic_cell_side_angstrom": 12.874, "positions_angstrom": {"As": [[4.776, 10.852, 3.318], [6.969, 6.614, 5.377], [2.308, 4.735, 11.576], [4.675, 11.162, 11.107], [10.243, 4.371, 5.809], [10.334, 1.817, 4.354], [5.685, 6.994, 3.366], [11.362, 5.601, 3.894], [12.115, 11.851, 2.366], [5.58, 2.409, 10.23]], "Ge": [[9.222, 8.278, 12.395], [0.172, 12.014, 4.669], [7.986, 5.53, 9.347], [11.962, 1.907, 10.134], [9.988, 0.153, 2.585], [8.226, 4.745, 4.505], [6.139, 0.322, 11.389], [4.344, 12.041, 5.446], [2.252, 4.41, 2.055], [12.68, 7.335, 11.302], [3.821, 2.485, 1.342], [8.351, 11.994, 11.331], [11.874, 3.289, 3.081], [10.698, 12.852, 7.615], [7.754, 11.854, 3.189], [8.718, 8.114, 2.174], [2.442, 5.201, 9.119], [2.155, 0.502, 8.244], [5.602, 5.07, 6.671], [3.593, 12.275, 0.19], [4.476, 3.651, 12.119], [7.436, 3.812, 11.136], [9.944, 5.844, 7.741], [5.402, 11.092, 7.53], [1.413, 7.937, 0.463], [3.507, 5.835, 3.719]], "Se": [[3.216, 11.218, 9.189], [4.236, 1.492, 5.015], [6.164, 5.379, 12.423], [0.638, 7.137, 8.93], [12.287, 9.867, 5.397], [2.068, 11.685, 6.208], [11.169, 8.455, 1.853], [2.727, 11.026, 2.071], [9.961, 2.07, 8.717], [11.249, 5.354, 11.159], [9.919, 8.226, 7.299], [7.878, 10.296, 0.042], [7.63, 12.729, 5.624], [11.962, 2.826, 0.726], [6.926, 3.075, 7.06], [0.428, 3.691, 8.309], [4.986, 8.823, 6.614], [5.73, 0.256, 0.895], [3.399, 4.865, 5.941], [8.53, 11.116, 9.081], [3.211, 6.927, 11.997], [10.577, 12.813, 11.825], [0.457, 5.931, 1.489], [2.221, 1.263, 12.679], [1.195, 3.159, 3.899], [2.313, 7.94, 3.917], [11.071, 9.314, 10.907], [7.169, 2.899, 3.388], [5.531, 5.709, 8.931], [8.233, 2.71, 0.271], [7.729, 7.804, 10.326], [12.85, 12.563, 9.136], [9.335, 5.633, 2.515], [8.909, 9.825, 4.207], [12.163, 1.122, 5.749]], "Si": [[4.397, 8.742, 4.395], [6.474, 1.775, 5.256], [9.409, 9.03, 9.329], [10.126, 1.494, 0.586], [11.095, 10.027, 3.469], [11.968, 5.398, 8.995]]}}, "run_times": ["a learned potential's quench at 0.5 K/ps in LAMMPS, 4 melts to a run, 4 runs (400 atoms): 4,692 to 4,844 s each on 4 vCPUs (Intel Xeon).", "a learned potential's quench of 6 small cells in LAMMPS (82 atoms): 231 s on 4 vCPUs (AMD EPYC).", "r²SCAN-D3 relaxation, 6 runs (77 to 83 atoms): 86 to 623 s each on 16 vCPUs (AMD EPYC, Intel Xeon).", "r²SCAN-D3 single point, 6 runs (77 to 83 atoms): 9 to 23 s each on 16 vCPUs (AMD EPYC, Intel Xeon).", "HSE06 single point, 6 runs (77 to 83 atoms): 21 to 58 s each on 16 vCPUs (AMD EPYC, Intel Xeon)."]}